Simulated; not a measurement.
{"formula": "GeIr2Se5", "space_group": "P2/m", "property": "Seebeck coefficient against doping and temperature", "of": {"carriers": "electrons"}, "method": {"name": "Boltzmann equation at a constant relaxation time, on r²SCAN's bands with spin–orbit coupling and without rVV10", "program": "The DFT code and BoltzTraP2 26.3.1", "known_error": "In our tests on 18 doped crystals with gaps under 1 eV in r²SCAN, it missed 76 measured coefficients by 24 μV/K in the median, and nine in ten by under 100. Our checks add no k-points between the lines that a note describes, so a value can occasionally be off by several times what they show, above all where many bands cross near an edge, as in a supercell."}, "notes": ["Each mass is that of one parabolic band with as many electrons and the same conductivity or Seebeck coefficient. Those are of the electrons alone, and count the undoped crystal's own among them.", "While one sign of carrier conducts, the coefficient depends on how the relaxation time changes with energy, and not on its length. The second set of values has scattering in proportion to the density of states, which in doped crystals missed measurements by more, nearly always falling short, and sometimes had the wrong sign.", "The highest power factor is sought among the dopings of 10¹⁷ to 10²¹ per cm³ that give the coefficient the carriers' own sign, and leave the Fermi level within 0.5 eV of the gap.", "Doping only moves the Fermi level in the static crystal's bands, which is crude at 10²¹ per cm³. Phonon drag and polarons are left out, and whether the crystal can be so doped or so heated isn't calculated."], "caution": "Some of these results are doubtful; see the notes after them.", "structure": {"cell": {"a": 7.665, "b": 3.703, "c": 12.342, "beta": 102.93}, "sites": [["Ge", "2m", 0.1674, 0, 0.3343], ["Ir", "2m", 0.2545, 0, 0.1553], ["Ir", "2n", 0.248, 0.5, 0.844], ["Se", "2m", 0.1626, 0, 0.7049], ["Se", "2m", 0.3357, 0, 0.9733], ["Se", "2n", 0.0459, 0.5, 0.1067], ["Se", "2n", 0.2415, 0.5, 0.4586], ["Se", "2n", 0.4719, 0.5, 0.2308]], "relaxed_in": "r²SCAN+rVV10", "starting_structure": "a guess, made by putting other elements into another crystal's structure, and relaxing or resizing it with learned potentials"}, "values": {"net_doping_per_cm3": [1e+18, 1e+19, 1e+20, 1e+21], "seebeck_coefficient_microvolt_per_K": {"300 K": [-523, -326, -137, -34], "600 K": [-583, -396, -201, -65], "900 K": [-271, -406, -248, -93]}, "seebeck_coefficient_with_scattering_by_density_of_states_microvolt_per_K": {"300 K": [-494, -299, -125, 15], "600 K": [-568, -373, -179, 5], "900 K": [-451, -396, -209, -18]}, "seebeck_coefficient_by_axis_microvolt_per_K": {"best conducting": {"300 K": [-524, -327, -138, -33], "600 K": [-583, -395, -200, -59], "900 K": [-280, -404, -244, -83]}, "second": {"300 K": [-530, -332, -141, -34], "600 K": [-593, -401, -206, -70], "900 K": [-358, -424, -255, -102]}, "third": {"300 K": [-448, -250, -62, -105], "600 K": [-426, -330, -148, -228], "900 K": [382, -168, -296, -256]}}, "conductivity_over_relaxation_time_1e18_per_ohm_m_s": {"300 K": [0.027, 0.27, 2.5, 20], "600 K": [0.025, 0.24, 2.4, 19], "900 K": [0.095, 0.25, 2.2, 17]}, "conductivity_over_relaxation_time_by_axis_1e18_per_ohm_m_s": {"best conducting": {"300 K": [0.053, 0.53, 5.1, 38], "600 K": [0.05, 0.49, 4.8, 36], "900 K": [0.19, 0.49, 4.3, 32]}, "second": {"300 K": [0.024, 0.24, 2.4, 21], "600 K": [0.023, 0.23, 2.3, 19], "900 K": [0.085, 0.24, 2.1, 18]}, "third": {"300 K": [0.0025, 0.023, 0.13, 0.47], "600 K": [0.0013, 0.012, 0.091, 0.8], "900 K": [0.014, 0.014, 0.089, 1.2]}}, "undoped_seebeck_coefficient_microvolt_per_K": {"600 K": -273, "900 K": -205}, "undoped_seebeck_coefficient_with_scattering_by_density_of_states_microvolt_per_K": {"600 K": -660, "900 K": -446}, "undoped_seebeck_coefficient_by_axis_microvolt_per_K": {"best conducting": {"600 K": -289, "900 K": -216}, "second": {"600 K": -469, "900 K": -309}, "third": {"600 K": 629, "900 K": 439}}, "undoped_conductivity_over_relaxation_time_1e18_per_ohm_m_s": {"600 K": 0.0042, "900 K": 0.087}, "undoped_conductivity_over_relaxation_time_by_axis_1e18_per_ohm_m_s": {"best conducting": {"600 K": 0.0082, "900 K": 0.17}, "second": {"600 K": 0.0034, "900 K": 0.075}, "third": {"600 K": 0.00087, "900 K": 0.015}}, "undoped_carriers_of_each_sign_per_cm3": {"600 K": 1.2e+17, "900 K": 2.8e+18}, "fermi_level_above_the_conduction_band_bottom_eV": {"300 K": [-0.1, -0.03, 0.05, 0.31], "600 K": [-0.24, -0.12, 0.02, 0.29], "900 K": [-0.31, -0.22, -0.03, 0.26]}, "conductivity_mass_in_electron_masses": {"300 K": [1.1, 1.1, 1.1, 1.4], "600 K": [1.1, 1.2, 1.2, 1.5], "900 K": [1.3, 1.3, 1.3, 1.7]}, "seebeck_mass_in_electron_masses": {"300 K": [1.3, 1.3, 1.2, 1.1], "600 K": [1.1, 1.1, 1.0, 1.1], "900 K": [1.1, 1.1, 1.0, 1.1]}, "highest_power_factor_over_relaxation_time_1e10_W_per_m_K2_s": {"300 K": 4.9, "600 K": 10, "900 K": 16}, "doping_at_that_power_factor_per_cm3": {"300 K": 7e+19, "600 K": 2e+20, "900 K": 3e+20}, "seebeck_coefficient_at_that_power_factor_microvolt_per_K": {"300 K": -164, "600 K": -164, "900 K": -154}, "gap_of_these_bands_eV": 0.81}, "ground_state": {"method": "r²SCAN+rVV10", "program": "dft", "energy_above_hull_meV_per_atom": 0, "magnetic_order": "none"}, "notes_on_the_results": {"notes": ["The undoped crystal's own electrons and holes change the coefficient by 10 μV/K or more up to 10¹⁸ per cm³ at 600 K and up to 10¹⁹ at 900 K, and the second set's often at heavier doping and lower temperature too. Those values hang on the gap, and on giving electrons and holes the same relaxation time. r²SCAN usually makes a gap too narrow. HSE06 gives these bands a gap of 1.30 eV.", "The bands have a gap of 0.81 eV, against a gap of 0.79 eV without spin–orbit coupling.", "The sums count the calculated bands' states within 1.2 eV of the band edges, with BoltzTraP2's limit on the Fermi function's argument (fd._FD_XMAX) set to 60. For the second set, our script finds the mean squared velocity at each energy in bins of 0.005 meV, on up to eight randomly shifted k-meshes.", "BoltzTraP2 interpolated the bands from 1,203 k-points that symmetry leaves distinct, and misses further points near the edges by about 1 meV. The crystal's lattice planes lie up to 12.0 Å apart, so each k-point near a band edge was put on a line of 16 across the zone, at right angles to those planes. As a check, the sums were repeated with lines of half as many, and with a Fourier series that is smoother from one line to the next, each time with other random shifts. That changes the given tables of Seebeck coefficients and conductivities by 1% or less, with a coefficient's size taken as at least 86 μV/K and at most 500.", "The undoped values hang on the gap, and the coefficient above all on the assumption that electrons and holes have the same relaxation time. At 300 K so few carriers cross the gap that they aren't given.", "The values without an axis are for grains of all orientations side by side. In so low a symmetry the axes are the conductivity's principal ones, which are found anew at each doping and temperature. It can conduct under 5% as well along the third as it does at best, so the coefficient there is of little use, and a few carriers of the other sign can set it.", "The remaining notes are on the crystal's structure and ground state.", "At its size, the gap in r²SCAN+rVV10 is typically 20 to 40% too narrow, by our tests, and can be under half the real one."]}, "run_times": {"this_property": ["r²SCAN single point (16 atoms, 30 k-points): 17 s on 4 vCPUs (AMD EPYC).", "r²SCAN single point (16 atoms, 120 k-points): 12 s on 16 vCPUs (AMD EPYC).", "r²SCAN single point with band energies, 2 runs (16 atoms, 70 k-points): 15 s (bands at 45 k-points) and 24 s (bands at 130 k-points) on 16 vCPUs (AMD EPYC).", "r²SCAN+SOC single point with band energies, 4 runs (16 atoms, 60 k-points): from 31 s (bands at 39 k-points) to 77 s (bands at 102 k-points) on 16 vCPUs, summing to 3.5 min.", "r²SCAN+SOC single point with band energies, 6 runs (16 atoms, 60 k-points): from 1.7 min (bands at 159 k-points) to 9.7 min (bands at 158 k-points) on 16 vCPUs (Intel Xeon), summing to 29 min.", "BoltzTraP2, band interpolation and Boltzmann transport, 3 runs (16 atoms, 13 bands): from 16 s (610 irreducible k-points) to 33 s (1,203 irreducible k-points) on 4 vCPUs (AMD EPYC), summing to 77 s.", "Together these used 8.9 vCPU-hours."]}}